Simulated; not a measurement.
{"formula": "TaS4At", "space_group": "P-1", "property": "plasma frequency and Fermi velocity", "method": {"name": "r²SCAN+rVV10", "program": "The DFT code and BoltzTraP2 26.3.1", "known_error": "In our tests on 28 metals, its plasma frequencies missed the measured ones by 13% in the median and were mostly too high, most of all in the magnets Fe and FeSn, at 1.7 and 2.6 times the measured."}, "notes": ["The remaining notes are on the crystal's structure and ground state.", "Nearly all the compounds of At from which the hull is built are copies of like elements' compounds, so a missing competing phase is likelier than usual.", "Spin–orbit coupling, left out unless a result names it, is strong in At. In our r²SCAN tests it raised four astatides' formation energies by 0.2 eV per At atom, lowered KAtF₄'s by as much, and narrowed the astatides' gaps by up to 0.9 eV."], "caution": "Some of these results are doubtful; see the notes after them.", "structure": {"cell": {"a": 6.276, "b": 6.945, "c": 7.72, "alpha": 99.49, "beta": 103.21, "gamma": 100.92}, "sites": [["Ta", "2i", 0.25, 0.0006, 0.4996], ["S", "2i", 0.0232, 0.848, 0.6917], ["S", "2i", 0.0863, 0.296, 0.5872], ["S", "2i", 0.4126, 0.9484, 0.229], ["S", "2i", 0.4778, 0.7609, 0.6025], ["At", "2i", 0.2504, 0.474, 0.021]], "relaxed_in": "r²SCAN+rVV10", "starting_structure": "a guess, made by putting other elements into another crystal's structure, with its cell estimated from like compounds, by learned potentials and a fit to DFT's volumes"}, "values": {"plasma_frequency_eV": null, "rms_fermi_velocity_1e5_m_per_s": null, "resistivity_times_mean_free_path_1e-16_ohm_m2": null}, "ground_state": {"method": "r²SCAN+rVV10", "program": "dft", "energy_above_hull_meV_per_atom": 46, "magnetic_order": "none"}, "notes_on_the_results": {"notes": ["The sums over the Fermi surface are at 300 K, without spin–orbit coupling. The plasma frequency is Drude's, unscreened. All electrons are taken to have one mean free path λ, which isn't calculated. Correlations that make electrons heavier are left out. The figures below failed a check, so they are only a guide, and aren't given as values.", "The plasma frequency is 2.10 eV along a, 0.41 at 3° from [01−1] and 0.17 at 20° from [011], with a root mean square of 1.24. The root-mean-square velocity is 5.14 × 10⁵ m/s. On their own k-mesh, these sums have 0.058 states per eV and atom at the Fermi level.", "The resistivity times λ is 68.9 × 10⁻¹⁶ Ω m² along a, 964 at 3° from [01−1] and 4300 at 20° from [011], with a harmonic mean of 190. A product of over 999 isn't given as a value, since it is only rough, and the k-mesh's noise can make it far too low.", "These figures aren't settled: between the two densest k-meshes that were used, the lowest, the middle and the highest plasma frequency differ by 0.01, 0.01 and 0.27 eV, and their root mean square by 12%.", "A plasma frequency under 0.2 eV may be mostly the k-mesh's noise.", "These figures fail our check of the slopes at some points, where the interpolated ones are about 13% too shallow.", "The remaining notes are on the crystal's structure and ground state.", "The ground state's bands, in r²SCAN+rVV10, touch or overlap only slightly, and that functional can close a real gap."]}, "run_times": {"this_property": ["r²SCAN+rVV10 single point with band energies, 14 runs (12 atoms, 80 k-points): from 23 s (bands at 136 k-points) to 3.2 min (bands at 1,620 k-points) on 16 vCPUs (Intel Xeon), summing to 24 min.", "BoltzTraP2, band interpolation and Boltzmann transport, 4 runs (12 atoms, 2 bands): from 2 s (136 irreducible k-points) to 29 s (2,794 irreducible k-points) on 4 vCPUs (Intel Xeon), summing to 37 s.", "BoltzTraP2, band interpolation and Boltzmann transport (12 atoms, 2 bands, 8,102 irreducible k-points): 2.5 min on 32 vCPUs (AMD EPYC).", "Together these used 7.8 vCPU-hours."]}}